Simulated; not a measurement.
{"material": "I4/m Ti₅Te₄(110) on Ia-3 Gd₂O₃(110)", "family": "metals on semiconductors and insulators", "design": {"substrate": "Gd2O3", "film": "Ti5Te4", "fit": 1}, "method": "One abrupt interface between two stoichiometric slabs in vacuum, at 0 K, with the film strained to the substrate. Indices are on the axes of each space group's standard setting. Each crystal was relaxed beforehand in r²SCAN+rVV10 in VASP. The learned potential PET-MAD ranked its faces and endings, and with D3 chose the arrangement, and but for magnetic metals and some other magnets set the film's thinning and inner displacements and each slab's far face, which DFT holds as they are. r²SCAN+rVV10 in our DFT code (PAW, 480 eV, dipole correction) relaxed up to 6 Å on each side of the interface, and the same atoms of each slab alone, for up to three pairs of endings. The values are those of the pair with the highest work of separation less the cost of its two cuts, which is the potential's less what the bare slabs gain in DFT. Band edges are those of the unstrained bulk crystals in HSE06, plus any spin–orbit shift from r²SCAN in VASP, lined up by the atoms' potentials in each slab's middle, and followed to the interface along any field there.", "check_against_measurements": {"summary": "The barriers were compared with published measurements on 249 pairs, whatever face was measured and with a pair's two barriers related by its measured gap, and were 0.45 eV off for electrons and 0.53 for holes (root mean square), with the largest misses on wide gaps. Their differences between two substrates under one metal beat predicting none, though for electrons only narrowly without the gaps of over 5 eV, but those between two metals on one substrate didn't: they were 0.44 eV off against 0.38, though 70% of those measured at 0.2 eV or more had the right sign. The works were compared with those of 62 pairs, mostly from liquid drops on ceramics or glass and then raised by 28% (the median by which the solid metals' calculated surface energies exceed their liquids' measured surface tensions), and were 0.76 J/m² too high on average, most of all on nitrides, SiC and diamond, and their differences were worse than predicting none (1.04 against 0.54 J/m²). The dipole is unchecked. Where two metals' barriers were calculated to differ by 0.65 eV or more, the measured difference was typically a third of that, so a ranking of metals is the calculation's, and may not hold in real contacts. The 25 electron barriers that were calculated at 0.6 eV or less, with 1.5 eV or more for holes, were 0.5 eV too low on average. About a fifth of the library was added after this comparison: most of its magnets, ordered alloys and semimetals, every crystal of over 24 atoms, and those with Pr, Nd or a noble gas. Eleven electron barriers with those metals, seven of them Cr's, were then 0.77 eV off, or 0.43 without Cr on BN, which was 2.2 eV too low. Three more were stopped unfinished.", "properties": {"electron barrier": {"bar": "missed, with an error in a change of substrate of 0.63 eV, against a bar of 0.40 and 1.31 for predicting no change", "least_change_taken_as_resolved": "0.65 eV"}, "hole barrier": {"bar": "missed, with an error in a change of substrate of 0.80 eV, against a bar of 0.40 and 1.71 for predicting no change", "least_change_taken_as_resolved": "0.8 eV"}}, "failed": {"a barrier's change between two metals on one substrate": "an error of 0.44 eV, against a bar of 0.40 and 0.38 for predicting no change", "work of separation": "an error in a change of 1.04 J/m², against a bar of 0.45 and 0.54 for predicting no change"}}, "known_limit": "Against measurements of liquid metals on crystals with a gap, this method's works of separation did worse than predicting no change. They are those of ideal, clean faces, and can be many times the measured ones, above all on diamond, SiC and nitrides. Where our DFT code holds a lanthanide's 4f shell in the core, it uses pslibrary's PAW files with an added f projector. That projector was set by agreement with VASP, so a repeat in VASP isn't wholly independent.", "warnings": ["The 4f electrons of Gd are held in the core, as for a trivalent atom, by pslibrary's PAW files with an added f projector that was set by agreement with VASP.", "Only those faces of Gd₂O₃ that have small cells were tried, so it may have one of lower energy.", "Nothing tests how far the two crystals would react in time, or whether this interface could be grown. Other faces, endings or oxygen contents can give very different values."], "substrate": {"formula": "Gd2O3", "space_group": "Ia-3", "lattice_lengths_A": [10.717, 10.717, 10.717], "face": "(110)", "cells_in_the_ending": 1, "outer_planes_before_relaxing": "GdO₃, Gd₃O₂ at 0.4 Å, O at 0.6 Å, Gd₃O₃ at 2.1 Å", "on_the_relaxed_bare_face": "each element's outermost atom lies at a depth of 0.0 Å for O and 0.2 Å for Gd", "hse06_gap_eV": 5.39, "r2scan_rvv10_gap_without_spin_orbit_coupling_eV": 4.34, "spin_orbit_coupling_included": true, "bare_ionisation_energy_eV": 5.9, "bare_electron_affinity_eV": 0.5}, "film": {"formula": "Ti5Te4", "space_group": "I4/m", "lattice_lengths_A": [10.152, 10.152, 3.738], "face": "(110)", "cells_in_the_ending": 1, "outer_planes_before_relaxing": "TiTe, Te at 0.8 Å, Ti at 2.0 Å, Ti at 2.4 Å", "on_the_relaxed_bare_face": "each element's outermost atom lies at a depth of 0.0 Å for Te and 0.5 Å for Ti", "note": "The lattice lengths are the unstrained crystal's, and the bare levels the strained film's.", "bare_work_function_eV": 3.85}, "fit": "6 cells of Ti₅Te₄(110) on 2 of Gd₂O₃(110), with [1-1-3] along [1-1-1], in 162.4 Å² and 308 atoms; the film is strained by +4.8% and −3.7% in the plane and −0.1% along its normal", "values": {"electron_barrier_eV": 1.23, "hole_barrier_eV": 4.16, "work_of_separation_J_per_m2": 1.09, "shortest_distance_across_A": 1.92, "interface_dipole_eV": 2.12}, "standard_errors": {"work_of_separation_J_per_m2": 0.02, "electron_barrier_eV": 0.04, "hole_barrier_eV": 0.04, "interface_dipole_eV": 0.06, "shortest_distance_across_A": 0.01}, "definitions": {"electron_barrier_eV": "The substrate's conduction edge less the Fermi level.", "hole_barrier_eV": "The Fermi level less the substrate's valence edge.", "work_of_separation_J_per_m2": "The energy to part the interface into two relaxed slabs, with the film still strained.", "shortest_distance_across_A": "The shortest distance between an atom of the substrate and one of the film.", "interface_dipole_eV": "How far joining raises the film's levels against the substrate's, from where a common vacuum level puts them.", "standard_errors": "Rough allowances for tied endings, a field in a slab, charge in r²SCAN's bands or a semimetal's gap on the k-mesh. They aren't statistical, and leave out the method's own error."}, "search": ["the learned potential PET-MAD, with D3's dispersion, relaxed 32 placings of 2 pairs of endings, and has a work of separation of 1.25 J/m² for this one", "Gd₂O₃ ends, before relaxing and in one cell of its face, in GdO₃, Gd₃O₂ at 0.4 Å, O at 0.6 Å, Gd₃O₃ at 2.1 Å", "Ti₅Te₄ ends, before relaxing and in one cell of its face, in TiTe, Te at 0.8 Å, Ti at 2.0 Å, Ti at 2.4 Å", "the potential has no spin, and was given Y in place of Gd"], "other_endings": ["in the same DFT with Gd₂O₃ ending in Gd₃O₃, GdO₃ at 0.4 Å, GdO₃ at 1.9 Å, Gd₃O₂ at 2.2 Å, which ranks 0.03 J/m² behind: electron barrier 1.32 eV, hole barrier 4.07 eV, dipole +2.24 eV and work of separation 1.06 J/m², with a bare ionisation energy of 5.69 eV for Gd₂O₃ and Ti–O nearest across (its joined cell's furthest atom, of Ti, moved 0.58 Å)", "another pair of endings ties with the first, in this ranking or in the potential's alone, so its values could have come first"], "bonding": "shortest distance across 1.92 Å (Ti–O, the film's atom first); contacts within 1.17 times their covalent radii and 0.7 Å of both atoms' shortest: Ti–O 3.1 per nm² at 1.92–2.13 Å, Te–Gd 6.8 per nm² at 2.96–3.64 Å, Ti–Gd 0.6 per nm² at 3.65 Å", "structure": {"cell_A": [[9.281, 0.0, 0.0], [3.094, 17.5, 0.0], [0.0, 0.0, 44.8]], "symbols": "Gd O O O Gd Gd O O O Gd O Gd O O Gd Gd O O Gd O Gd O O O Gd Gd O O O Gd O Gd O O Gd Gd O O Gd O Gd O O O Gd Gd O O O Gd O Gd O O Gd Gd O O Gd O Gd O O O Gd Gd O O O Gd O Gd O O Gd Gd O O Gd O Gd O O O Gd Gd O O O Gd O Gd O O Gd Gd O O Gd O Gd O O O Gd Gd O O O Gd O Gd O O Gd Gd O O Gd O Gd O O O Gd Gd O O O Gd O Gd O O Gd Gd O O Gd O Gd O O O Gd Gd O O O Gd O Gd O O Gd Gd O O Gd O Gd O O O Gd Gd O O O Gd O Gd O O Gd Gd O O Gd O Gd O O O Gd Gd O O O Gd O Gd O O Gd Gd O O Gd O Te Ti Te Ti Ti Ti Te Ti Te Te Ti Te Ti Ti Ti Te Ti Te Te Ti Te Ti Ti Ti Te Ti Te Te Ti Te Ti Ti Ti Te Ti Te Te Ti Te Ti Ti Ti Te Ti Te Te Ti Te Ti Ti Ti Te Ti Te Te Ti Te Ti Ti Ti Te Ti Te Te Ti Te Ti Ti Ti Te Ti Te Te Ti Te Ti Ti Ti Te Ti Te Te Ti Te Ti Ti Ti Te Ti Te Te Ti Te Ti Ti Ti Te Ti Te Te Ti Te Ti Ti Ti Te Ti Te", "substrate_atoms": 200, "positions_from_the_learned_potential_A": [[1.77, 5.19, 6.89], [5.5, 8.12, 6.86], [5.23, 0.87, 6.82], [3.97, 5.2, 6.94], [4.45, 2.97, 7.09], [7.5, 7.34, 7.09], [6.57, 3.3, 7.22], [2.1, 3.13, 7.16], [8.86, 5.6, 7.05], [7.39, 1.2, 7.24], [8.52, 8.65, 8.42], [4.45, 6.7, 8.44], [2.08, 6.52, 8.56], [8.79, 2.3, 8.71], [7.77, 4.33, 8.67], [7.7, 17.49, 8.74], [6.69, 6.4, 8.85], [4.06, 2.18, 9.09], [1.71, 2.02, 9.02], [6.86, 0.11, 9.08], [7.95, 7.49, 10.44], [6.68, 3.29, 10.48], [4.11, 5.67, 10.46], [8.81, 5.33, 10.57], [1.74, 5.74, 10.66], [7.92, 1.39, 10.65], [2.07, 3.52, 10.72], [10.11, 7.92, 10.8], [0.86, 0.79, 10.82], [4.46, 3.44, 10.88], [3.95, 8.74, 12.17], [7.54, 4.51, 12.25], [6.93, 6.8, 12.26], [3.83, 1.87, 12.39], [4.64, 6.56, 12.49], [1.55, 2.19, 12.49], [8.54, 2.5, 12.58], [2.35, 6.32, 12.71], [1.74, 8.61, 12.72], [5.33, 4.38, 12.81], [7.93, 0.96, 14.14], [2.24, 3.55, 14.22], [8.43, 5.19, 14.23], [1.01, 0.88, 14.31], [7.54, 7.38, 14.38], [4.45, 3.01, 14.38], [9.77, 7.81, 14.45], [5.18, 7.49, 14.54], [5.7, 1.11, 14.55], [1.35, 5.61, 14.62], [5.45, 4.3, 15.96], [1.35, 2.32, 16.04], [8.27, 2.14, 16.05], [2.6, 6.7, 16.18], [4.64, 0.0, 16.28], [7.73, 4.38, 16.28], [3.58, 2.05, 16.37], [7.2, 6.61, 16.5], [4.83, 6.43, 16.51], [10.02, 4.45, 16.6], [4.83, 3.14, 17.93], [9.77, 7.64, 18.0], [1.01, 1.26, 18.02], [5.7, 0.94, 18.1], [7.93, 1.37, 18.17], [1.74, 5.74, 18.17], [5.18, 7.87, 18.24], [7.04, 3.56, 18.32], [3.95, 5.2, 18.34], [7.54, 7.79, 18.41], [0.81, 4.43, 19.7], [4.43, 0.14, 19.72], [3.78, 2.41, 19.73], [6.9, 6.26, 19.98], [1.54, 2.23, 19.93], [4.63, 6.57, 20.0], [2.38, 6.92, 20.11], [8.58, 1.99, 20.28], [7.93, 4.25, 20.21], [2.24, 0.06, 20.51], [1.72, 5.37, 21.64], [5.34, 7.88, 21.93], [5.44, 0.87, 21.52], [4.07, 5.25, 21.78], [4.47, 3.04, 21.76], [7.56, 7.44, 21.87], [6.71, 3.39, 21.96], [2.03, 3.17, 21.91], [8.72, 5.51, 22.12], [7.54, 1.2, 22.15], [8.58, 8.76, 23.28], [4.31, 6.66, 23.51], [2.11, 6.68, 23.33], [8.85, 2.42, 24.0], [7.72, 4.31, 23.63], [7.72, 17.46, 23.37], [6.19, 5.71, 24.29], [3.95, 1.98, 23.53], [1.74, 1.89, 23.58], [9.84, 17.43, 23.72], [7.96, 13.94, 6.89], [11.69, 16.87, 6.86], [2.13, 9.62, 6.82], [10.16, 13.95, 6.94], [10.63, 11.72, 7.09], [4.4, 16.09, 7.09], [3.48, 12.05, 7.22], [8.28, 11.88, 7.16], [5.77, 14.35, 7.05], [4.29, 9.95, 7.24], [5.42, 17.4, 8.42], [10.64, 15.45, 8.44], [8.27, 15.27, 8.56], [5.7, 11.05, 8.71], [4.68, 13.08, 8.67], [10.8, 8.74, 8.74], [3.59, 15.15, 8.85], [10.24, 10.93, 9.09], [7.89, 10.77, 9.02], [3.77, 8.86, 9.08], [4.85, 16.24, 10.44], [3.59, 12.04, 10.48], [10.3, 14.42, 10.46], [5.71, 14.08, 10.57], [7.93, 14.49, 10.66], [4.83, 10.14, 10.65], [8.26, 12.27, 10.72], [7.02, 16.67, 10.8], [7.05, 9.54, 10.82], [10.64, 12.19, 10.88], [10.14, 17.49, 12.17], [4.45, 13.26, 12.25], [3.83, 15.55, 12.26], [10.02, 10.62, 12.39], [10.83, 15.31, 12.49], [7.73, 10.94, 12.49], [5.45, 11.25, 12.58], [8.54, 15.07, 12.71], [7.93, 17.36, 12.72], [11.52, 13.13, 12.81], [4.83, 9.71, 14.14], [8.43, 12.3, 14.22], [5.33, 13.94, 14.23], [7.2, 9.63, 14.31], [4.45, 16.13, 14.38], [10.63, 11.76, 14.38], [6.68, 16.56, 14.45], [11.36, 16.24, 14.54], [2.6, 9.86, 14.55], [7.54, 14.36, 14.62], [2.35, 13.05, 15.96], [7.54, 11.07, 16.04], [5.18, 10.89, 16.05], [8.79, 15.45, 16.18], [10.83, 8.75, 16.28], [4.64, 13.13, 16.28], [9.77, 10.8, 16.37], [4.1, 15.36, 16.5], [11.02, 15.18, 16.51], [6.93, 13.2, 16.6], [11.02, 11.89, 17.93], [6.68, 16.39, 18.0], [7.2, 10.02, 18.02], [2.6, 9.69, 18.1], [4.83, 10.12, 18.17], [7.93, 14.49, 18.17], [11.36, 16.62, 18.24], [3.95, 12.31, 18.32], [10.14, 13.95, 18.34], [4.45, 16.54, 18.41], [7.07, 13.08, 19.75], [10.64, 8.89, 19.78], [10.03, 11.16, 19.83], [3.86, 14.99, 19.97], [7.75, 10.92, 20.0], [10.83, 15.32, 19.99], [8.51, 15.62, 20.18], [5.45, 10.66, 20.3], [4.85, 12.97, 20.23], [8.4, 8.74, 20.34], [7.95, 14.0, 21.67], [11.57, 16.7, 21.69], [2.23, 9.61, 21.82], [10.24, 13.99, 21.79], [10.66, 11.77, 21.92], [4.43, 16.07, 21.96], [3.61, 12.17, 21.99], [8.37, 11.82, 22.05], [5.77, 14.24, 22.06], [4.48, 9.99, 22.22], [5.38, 17.27, 23.9], [10.67, 15.47, 23.4], [8.2, 14.98, 23.84], [5.83, 11.17, 23.43], [4.72, 13.15, 23.63], [10.75, 8.68, 23.68], [3.45, 14.88, 23.55], [10.21, 11.04, 24.14], [7.88, 10.71, 23.84], [3.72, 8.76, 24.25], [4.51, 16.7, 37.98], [9.83, 13.56, 37.48], [10.04, 16.29, 37.2], [8.93, 0.25, 35.98], [10.82, 11.85, 35.51], [11.16, 14.69, 35.16], [3.87, 16.16, 33.96], [0.98, 1.37, 33.34], [9.45, 15.79, 33.15], [0.13, 0.66, 30.8], [8.6, 15.07, 30.61], [11.38, 14.86, 30.06], [4.12, 16.29, 28.79], [9.56, 13.34, 28.45], [9.93, 16.11, 28.06], [8.86, 0.06, 26.73], [5.41, 17.37, 26.05], [10.75, 14.2, 26.11], [7.09, 13.78, 37.98], [3.12, 10.64, 37.48], [3.34, 13.37, 37.2], [5.33, 14.83, 35.98], [4.12, 8.93, 35.51], [4.46, 11.77, 35.16], [6.45, 13.25, 33.96], [6.65, 15.95, 33.34], [2.75, 12.87, 33.15], [5.8, 15.24, 30.8], [11.18, 12.16, 30.61], [4.68, 11.95, 30.04], [6.66, 13.46, 28.81], [2.84, 10.46, 28.44], [3.24, 13.28, 28.08], [5.27, 14.73, 26.7], [7.98, 14.66, 25.71], [3.99, 11.47, 26.09], [8.12, 2.12, 37.98], [7.25, 16.48, 37.48], [4.37, 1.71, 37.2], [6.36, 3.17, 35.98], [8.25, 14.77, 35.51], [5.49, 0.1, 35.16], [7.48, 1.58, 33.96], [7.68, 4.29, 33.34], [3.78, 1.2, 33.15], [6.83, 3.57, 30.8], [2.93, 0.49, 30.61], [5.73, 0.26, 30.05], [7.73, 1.74, 28.75], [6.95, 16.27, 28.46], [4.28, 1.62, 28.12], [6.29, 3.08, 26.72], [9.09, 2.72, 26.17], [8.22, 17.31, 26.27], [2.96, 7.95, 37.98], [8.28, 4.81, 37.48], [8.49, 7.54, 37.2], [10.48, 9.0, 35.98], [9.28, 3.1, 35.51], [9.61, 5.94, 35.16], [2.32, 7.41, 33.96], [2.53, 10.12, 33.34], [7.91, 7.04, 33.15], [1.67, 9.41, 30.8], [7.05, 6.32, 30.61], [9.81, 6.12, 30.03], [2.56, 7.59, 28.84], [8.07, 4.54, 28.42], [8.32, 7.37, 28.0], [10.35, 8.86, 26.85], [3.8, 8.76, 26.19], [9.26, 5.54, 26.0], [5.54, 5.03, 37.98], [1.58, 1.89, 37.48], [1.79, 4.62, 37.2], [3.78, 6.08, 35.98], [2.57, 0.18, 35.51], [2.91, 3.02, 35.16], [4.9, 4.49, 33.96], [5.1, 7.2, 33.34], [1.2, 4.12, 33.15], [4.25, 6.49, 30.8], [9.63, 3.41, 30.61], [3.11, 3.22, 30.05], [5.15, 4.69, 28.78], [1.34, 1.62, 28.43], [1.63, 4.54, 28.05], [3.63, 6.04, 26.77], [6.4, 5.83, 26.25], [2.6, 2.71, 26.21], [9.67, 10.87, 37.98], [5.7, 7.73, 37.48], [5.92, 10.46, 37.2], [7.9, 11.92, 35.98], [6.7, 6.02, 35.51], [7.03, 8.85, 35.16], [9.02, 10.33, 33.96], [9.23, 13.04, 33.34], [5.33, 9.95, 33.15], [8.38, 12.32, 30.8], [4.47, 9.24, 30.61], [7.25, 9.04, 29.99], [9.23, 10.58, 28.78], [5.43, 7.54, 28.42], [5.77, 10.39, 28.0], [7.76, 11.96, 26.73], [10.49, 11.46, 25.99], [6.62, 8.56, 26.03]], "relaxed_positions_A": [[1.77, 5.19, 6.89], [5.5, 8.12, 6.86], [5.23, 0.87, 6.82], [3.97, 5.2, 6.94], [4.45, 2.97, 7.09], [7.5, 7.34, 7.09], [6.57, 3.3, 7.22], [2.1, 3.13, 7.16], [8.86, 5.6, 7.05], [7.39, 1.2, 7.24], [8.52, 8.65, 8.42], [4.45, 6.7, 8.44], [2.08, 6.52, 8.56], [8.79, 2.3, 8.71], [7.77, 4.33, 8.67], [7.7, 17.49, 8.74], [6.69, 6.4, 8.85], [4.06, 2.18, 9.09], [1.71, 2.02, 9.02], [6.86, 0.11, 9.08], [7.95, 7.49, 10.44], [6.68, 3.29, 10.48], [4.11, 5.67, 10.46], [8.81, 5.33, 10.57], [1.74, 5.74, 10.66], [7.92, 1.39, 10.65], [2.07, 3.52, 10.72], [10.11, 7.92, 10.8], [0.86, 0.79, 10.82], [4.46, 3.44, 10.88], [3.95, 8.74, 12.17], [7.54, 4.51, 12.25], [6.93, 6.8, 12.26], [3.83, 1.87, 12.39], [4.64, 6.56, 12.49], [1.55, 2.19, 12.49], [8.54, 2.5, 12.58], [2.35, 6.32, 12.71], [1.74, 8.61, 12.72], [5.33, 4.38, 12.81], [7.93, 0.96, 14.14], [2.24, 3.55, 14.22], [8.43, 5.19, 14.23], [1.01, 0.88, 14.31], [7.54, 7.38, 14.38], [4.45, 3.01, 14.38], [9.77, 7.81, 14.45], [5.18, 7.49, 14.54], [5.7, 1.11, 14.55], [1.35, 5.61, 14.62], [5.45, 4.3, 15.96], [1.35, 2.32, 16.04], [8.27, 2.14, 16.05], [2.6, 6.7, 16.18], [4.64, 0.0, 16.28], [7.73, 4.38, 16.28], [3.58, 2.05, 16.37], [7.2, 6.61, 16.5], [4.83, 6.43, 16.51], [10.02, 4.45, 16.6], [4.83, 3.14, 17.93], [9.77, 7.64, 18.0], [1.01, 1.26, 18.02], [5.7, 0.94, 18.1], [7.93, 1.37, 18.17], [1.74, 5.74, 18.17], [5.18, 7.87, 18.24], [7.04, 3.56, 18.32], [3.95, 5.2, 18.34], [7.54, 7.79, 18.41], [0.81, 4.4, 19.72], [4.43, 0.14, 19.79], [3.82, 2.42, 19.79], [6.91, 6.27, 19.99], [1.54, 2.2, 20.01], [4.63, 6.58, 20.08], [2.37, 6.9, 20.14], [8.56, 1.97, 20.29], [7.93, 4.23, 20.29], [2.23, 0.02, 20.36], [1.73, 5.36, 21.71], [5.33, 7.86, 21.98], [5.45, 0.85, 21.64], [4.08, 5.25, 21.85], [4.49, 3.03, 21.88], [7.55, 7.43, 21.97], [6.75, 3.4, 22.07], [2.05, 3.13, 22.02], [8.73, 5.51, 22.16], [7.57, 1.2, 22.3], [8.56, 8.8, 23.34], [4.32, 6.66, 23.66], [2.1, 6.65, 23.43], [8.9, 2.48, 24.25], [7.76, 4.35, 23.78], [7.72, 17.46, 23.55], [6.28, 5.84, 24.41], [4.04, 2.06, 23.75], [1.82, 1.89, 23.79], [9.92, 17.45, 23.88], [7.96, 13.94, 6.89], [11.69, 16.87, 6.86], [2.13, 9.62, 6.82], [10.16, 13.95, 6.94], [10.63, 11.72, 7.09], [4.4, 16.09, 7.09], [3.48, 12.05, 7.22], [8.28, 11.88, 7.16], [5.77, 14.35, 7.05], [4.29, 9.95, 7.24], [5.42, 17.4, 8.42], [10.64, 15.45, 8.44], [8.27, 15.27, 8.56], [5.7, 11.05, 8.71], [4.68, 13.08, 8.67], [10.8, 8.74, 8.74], [3.59, 15.15, 8.85], [10.24, 10.93, 9.09], [7.89, 10.77, 9.02], [3.77, 8.86, 9.08], [4.85, 16.24, 10.44], [3.59, 12.04, 10.48], [10.3, 14.42, 10.46], [5.71, 14.08, 10.57], [7.93, 14.49, 10.66], [4.83, 10.14, 10.65], [8.26, 12.27, 10.72], [7.02, 16.67, 10.8], [7.05, 9.54, 10.82], [10.64, 12.19, 10.88], [10.14, 17.49, 12.17], [4.45, 13.26, 12.25], [3.83, 15.55, 12.26], [10.02, 10.62, 12.39], [10.83, 15.31, 12.49], [7.73, 10.94, 12.49], [5.45, 11.25, 12.58], [8.54, 15.07, 12.71], [7.93, 17.36, 12.72], [11.52, 13.13, 12.81], [4.83, 9.71, 14.14], [8.43, 12.3, 14.22], [5.33, 13.94, 14.23], [7.2, 9.63, 14.31], [4.45, 16.13, 14.38], [10.63, 11.76, 14.38], [6.68, 16.56, 14.45], [11.36, 16.24, 14.54], [2.6, 9.86, 14.55], [7.54, 14.36, 14.62], [2.35, 13.05, 15.96], [7.54, 11.07, 16.04], [5.18, 10.89, 16.05], [8.79, 15.45, 16.18], [10.83, 8.75, 16.28], [4.64, 13.13, 16.28], [9.77, 10.8, 16.37], [4.1, 15.36, 16.5], [11.02, 15.18, 16.51], [6.93, 13.2, 16.6], [11.02, 11.89, 17.93], [6.68, 16.39, 18.0], [7.2, 10.02, 18.02], [2.6, 9.69, 18.1], [4.83, 10.12, 18.17], [7.93, 14.49, 18.17], [11.36, 16.62, 18.24], [3.95, 12.31, 18.32], [10.14, 13.95, 18.34], [4.45, 16.54, 18.41], [7.07, 13.07, 19.78], [10.65, 8.9, 19.86], [10.05, 11.17, 19.88], [3.83, 14.95, 19.94], [7.74, 10.91, 20.1], [10.82, 15.32, 20.06], [8.5, 15.6, 20.2], [5.43, 10.63, 20.33], [4.84, 12.94, 20.32], [8.42, 8.71, 20.38], [7.95, 14.01, 21.76], [11.53, 16.69, 21.73], [2.2, 9.58, 21.92], [10.25, 14.0, 21.85], [10.66, 11.77, 22.05], [4.43, 16.07, 21.97], [3.62, 12.18, 22.1], [8.35, 11.82, 22.13], [5.75, 14.21, 22.09], [4.47, 9.98, 22.34], [5.44, 17.34, 23.48], [10.68, 15.45, 23.53], [8.2, 14.99, 23.98], [5.85, 11.19, 23.5], [4.76, 13.19, 23.79], [10.75, 8.67, 23.86], [3.47, 14.91, 23.63], [10.24, 11.08, 24.26], [7.89, 10.74, 24.04], [3.74, 8.77, 24.36], [4.57, 16.8, 38.23], [9.88, 13.66, 37.73], [10.1, 16.39, 37.45], [8.99, 0.35, 36.23], [10.88, 11.95, 35.76], [11.22, 14.79, 35.41], [3.92, 16.27, 34.21], [1.03, 1.47, 33.59], [9.51, 15.89, 33.4], [0.18, 0.76, 31.05], [8.65, 15.18, 30.86], [11.43, 14.93, 30.26], [4.16, 16.39, 29.04], [9.62, 13.39, 28.65], [9.97, 16.18, 28.26], [8.84, 0.18, 27.06], [5.42, 17.58, 26.92], [10.78, 14.27, 26.33], [7.14, 13.89, 38.23], [3.18, 10.75, 37.73], [3.39, 13.48, 37.45], [5.38, 14.94, 36.23], [4.18, 9.04, 35.76], [4.51, 11.87, 35.41], [6.5, 13.35, 34.21], [6.71, 16.06, 33.59], [2.81, 12.97, 33.4], [5.85, 15.34, 31.05], [11.23, 12.26, 30.86], [4.72, 12.03, 30.26], [6.73, 13.5, 29.02], [2.9, 10.53, 28.65], [3.31, 13.36, 28.28], [5.34, 14.82, 26.95], [7.99, 14.68, 25.86], [4.02, 11.53, 26.3], [8.18, 2.22, 38.23], [7.3, 16.58, 37.73], [4.43, 1.81, 37.45], [6.41, 3.27, 36.23], [8.3, 14.87, 35.76], [5.54, 0.21, 35.41], [7.53, 1.68, 34.21], [7.74, 4.39, 33.59], [3.84, 1.31, 33.4], [6.88, 3.68, 31.05], [2.98, 0.59, 30.86], [5.77, 0.35, 30.27], [7.68, 1.9, 29.01], [7.1, 16.24, 28.72], [4.38, 1.77, 28.34], [6.31, 3.2, 26.91], [9.08, 2.76, 26.36], [8.23, 17.35, 26.5], [3.02, 8.05, 38.23], [8.33, 4.91, 37.73], [8.55, 7.64, 37.45], [10.54, 9.1, 36.23], [9.33, 3.2, 35.76], [9.67, 6.04, 35.41], [2.38, 7.51, 34.21], [2.58, 10.22, 33.59], [7.96, 7.14, 33.4], [1.73, 9.51, 31.05], [7.11, 6.43, 30.86], [9.84, 6.23, 30.27], [2.61, 7.69, 29.06], [8.1, 4.65, 28.63], [8.4, 7.44, 28.19], [10.42, 8.97, 27.06], [3.87, 8.81, 26.33], [9.3, 5.61, 26.21], [5.6, 5.14, 38.23], [1.63, 2.0, 37.73], [1.85, 4.73, 37.45], [3.83, 6.19, 36.23], [2.63, 0.29, 35.76], [2.97, 3.12, 35.41], [4.95, 4.6, 34.21], [5.16, 7.31, 33.59], [1.26, 4.22, 33.4], [4.31, 6.59, 31.05], [9.69, 3.51, 30.86], [3.17, 3.32, 30.27], [5.21, 4.78, 28.99], [1.26, 1.87, 28.71], [1.71, 4.73, 28.28], [3.69, 6.15, 26.99], [6.4, 5.94, 26.39], [2.61, 2.84, 26.48], [9.72, 10.97, 38.23], [5.76, 7.83, 37.73], [5.97, 10.56, 37.45], [7.96, 12.02, 36.23], [6.75, 6.12, 35.76], [7.09, 8.96, 35.41], [9.08, 10.43, 34.21], [9.28, 13.14, 33.59], [5.38, 10.06, 33.4], [8.43, 12.43, 31.05], [4.53, 9.34, 30.86], [7.3, 9.12, 30.18], [9.3, 10.66, 29.02], [5.46, 7.63, 28.63], [5.85, 10.51, 28.21], [7.85, 12.03, 26.94], [10.55, 11.53, 26.11], [6.67, 8.66, 26.27]], "largest_force_eV_per_A": 0.067}, "run_times": ["structure search with the learned potential PET-MAD and D3 (308 atoms): 579 s on 16 vCPUs (AMD EPYC).", "r²SCAN+rVV10 potentials and edges of a bulk crystal in our DFT code (40 atoms): 15 s on 16 vCPUs (AMD EPYC).", "HSE06 band edges of a bulk crystal in our DFT code (40 atoms): 206 s on 60 vCPUs (AMD EPYC).", "r²SCAN+rVV10 relaxation of a slab in our DFT code, 5 runs (308 atoms): 3,775 to 11,229 s each on 60 vCPUs (Intel Xeon).", "r²SCAN+rVV10 single point of a slab in our DFT code, 2 runs (308 atoms): 4,097 to 4,423 s each on 60 vCPUs (Intel Xeon).", "r²SCAN+rVV10 relaxation of a slab in our DFT code, 2 runs (200 atoms): 1,864 to 2,857 s each on 16 vCPUs (Intel Xeon).", "r²SCAN+rVV10 single point of a slab in our DFT code, 2 runs (200 atoms): 2,858 to 3,245 s each on 16 vCPUs (Intel Xeon).", "r²SCAN+rVV10 relaxation of a slab in our DFT code (108 atoms): 115 s on 16 vCPUs (Intel Xeon).", "r²SCAN+rVV10 single point of a slab in our DFT code (108 atoms): 43 s on 16 vCPUs (AMD EPYC)."]}